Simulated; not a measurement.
{"property": "nucleation of a metal on a surface: a small cluster, flat against heaped", "metal": "Sn", "atoms": 5, "substrate": "bare tetragonal W₂N(001), of the β-Mo₂N type", "series": ["Sn clusters on bare tetragonal W₂N(001), of the β-Mo₂N type, by the number of atoms", "Clusters of 5 atoms on bare tetragonal W₂N(001), of the β-Mo₂N type, by the metal", "Clusters of 5 Sn atoms, by the substrate"], "slab": "The slab was cut from the bulk crystal, with 4 atomic layers. The lowest 2 are held at the bulk's places. Its cell has 96 atoms. This ordered crystal is a model of the cubic phase, whose N atoms are disordered. So a structure in which the slab's atoms have moved far can count some of that gain as binding.", "method": "Plane-wave PAW DFT, with a dipole correction, a 3×3 k-mesh and 0.15 eV of Gaussian smearing, from which the energies are extrapolated to none. PBEsol (cutoff 510 eV) chose the structures. r²SCAN+rVV10 (510 eV) and RPBE (510 eV) relaxed those again wherever they give a value, with no wider search. All are on r²SCAN+rVV10's lattice. In the DFT code each final energy had a search for lower electronic states with collinear spins, which doesn't try every magnetic order. There is no spin–orbit, zero-point or thermal term, and no vibrations were calculated. The free atom is in each method's lowest state, which needn't be the real atom's.", "search": "The learned potentials PET-MAD-S v1.6.0 and PET-OMat-S v1.0.0 (with D3) and a third one relaxed 470 random, grown and altered starts, and any that split or came within 4.3 Å of its periodic image was dropped. PBEsol at 450 eV on a 2×2 k-mesh shifted off Γ began to relax 18 of their low structures, and went on with 6, of which 4 had the full settings. A potential also chose some of the relaxations' steps, but every structure here ends on DFT's own forces (at most 0.06 eV/Å, or 0.08 in the other relaxed methods).", "definitions": "A cluster is heaped if an atom sits on top of others, or stands over 1.2 Å above one and clearly further from the slab, so an upright one counts. Any other is called flat, and can be tilted, puckered or even three-dimensional. Either may be a saddle. One under which a bond of the slab has parted counts apart, as reacted. Reactions, alloying and defects weren't searched for. But for their difference, the energies are of the lower of flat and heaped, and a positive binding is a gain.", "known_errors": "This method missed our own marks against measurements. In r²SCAN+rVV10, dimers' binding on metals had a median error of 47% (0.09 eV; always guessing the measured median gives 34%), too strong in 6 of 14, with the right sign in 10 of 11 changes over 0.1 eV. Lone atoms' binding, nearly all on metals, had a median error of 26% (0.53 eV; always guessing the measured median gives 15%), too strong in 21 of 26, with the right sign in 48 of 62 changes over 0.1 eV. Whether the flat cluster of six is the lower gave the observed wetting in 50 of 59 pairs, and wrongly said 'wets' in 9 and 'does not wet' in 0, while guessing that metals alone are wetted gets 50. No nitride, silica or passivated face was among these. A search of twice the effort from another seed, on 25 random pairs of this sort, ended over 0.1 eV lower for 8 of 129 structures and as much higher for 1 (by at most 1.2 eV, or 11% of that one's binding against free atoms). It found 6 forms that the first hadn't, and missed 3. With a denser mesh (and a metal one layer thicker) or a wider sheet, the binding per atom of 12 clusters of four against free atoms moved by at most 0.09 eV (2%). Heaped less flat moved by at most 0.11 eV (10% of its mean size), but for one case whose new search missed the lowest heap, by 2.0 eV.", "doubts": ["Some of these results are doubtful; see the notes after them."], "note": "Its flat form's atoms differ in height by 0.8 Å, so that form isn't a level layer.", "energies_eV": {"heaped less flat, for the whole cluster (positive if flat is lower)": {"PBEsol": 1.13, "r²SCAN+rVV10": 1.17, "RPBE": 0.96}, "binding per atom, against lone adatoms": {"PBEsol": -0.26, "r²SCAN+rVV10": -0.3, "RPBE": -0.24}, "binding of the last atom, against a lone adatom": {"PBEsol": -0.18, "r²SCAN+rVV10": -0.23, "RPBE": -0.21}, "binding per atom, against free atoms": {"PBEsol": 4.71, "r²SCAN+rVV10": 4.65, "RPBE": 3.69}, "binding against two clusters, of 3 and 2 atoms": {"PBEsol": 0.71, "r²SCAN+rVV10": 0.64, "RPBE": 0.52}}, "agreement_on_the_sign": {"heaped less flat, for the whole cluster (positive if flat is lower)": "all 3 methods agree", "binding per atom, against lone adatoms": "all 3 methods agree"}, "structures_in_PBEsol": {"surface_cell_ang": [[12.1, 0.0], [0.0, 12.1]], "flat": {"shape": "three-dimensional", "raised_atoms": 0, "distances_between_neighbours_ang": [2.94, 2.95, 3.34, 3.34], "each_atom's_nearest_in_the_slab_ang": ["W 2.84, W 2.87, W 2.92, W 2.97", "W 2.84, W 2.87, W 2.91, W 2.97", "W 2.84, W 2.92, W 2.94, W 3.03", "N 2.87, W 3.28", "W 2.84, W 2.92, W 2.94, W 3.03"], "heights_over_the_clean_slab's_highest_atom_but_H_ang": [1.69, 1.69, 1.75, 2.49, 1.75], "largest_move_of_a_slab_atom_but_H_ang": 0.35, "bader_charge_e": -0.11, "atoms'_Hirshfeld_moments_muB": [0.0, 0.0, 0.0, 0.0, 0.0], "moment_of_the_cell_muB": 0.0, "work_function_eV": 4.42, "binding_within_the_cluster_lifted_off_and_frozen_eV": 8.75, "binding_of_that_frozen_cluster_to_the_slab_eV": 14.82, "distance_to_its_periodic_image_ang": 6.0, "atoms_from_its_middle_ang": ["Sn -3.03 0.11 -0.18", "Sn -0.11 3.03 -0.18", "Sn 3.03 0.08 -0.13", "Sn 0.19 -0.20 0.62", "Sn -0.08 -3.03 -0.13"], "nearest_slab_atoms_ang": ["W -1.57 4.52 -2.11", "W -4.52 1.57 -2.11", "W 1.45 -4.37 -2.11", "W 4.37 -1.45 -2.11", "W 1.58 1.72 -2.08", "W -1.72 -1.58 -2.08", "N -0.08 0.08 -2.22", "W -1.54 1.54 -2.24", "W -1.53 -4.47 -2.20", "W 4.47 1.53 -2.20", "W 1.39 4.62 -2.19", "W -4.62 -1.39 -2.19", "W 1.38 -1.38 -2.20"]}, "heaped": {"shape": "three-dimensional", "raised_atoms": 1, "distances_between_neighbours_ang": [2.82, 2.86, 2.92, 3.04, 3.41], "each_atom's_nearest_in_the_slab_ang": ["W 2.83, W 2.94, W 2.94, W 3.00", "W 3.61", "W 2.77, W 2.92, W 2.93, W 2.97", "N 2.54, W 2.87", "W 2.76, W 2.92, W 2.93, W 2.98"], "heights_over_the_clean_slab's_highest_atom_but_H_ang": [1.75, 3.41, 1.7, 2.08, 1.7], "largest_move_of_a_slab_atom_but_H_ang": 0.32, "bader_charge_e": -0.06, "atoms'_Hirshfeld_moments_muB": [0.0, 0.0, 0.0, 0.0, 0.0], "moment_of_the_cell_muB": 0.0, "work_function_eV": 4.12, "binding_within_the_cluster_lifted_off_and_frozen_eV": 10.55, "binding_of_that_frozen_cluster_to_the_slab_eV": 11.9, "distance_to_its_periodic_image_ang": 5.9, "atoms_from_its_middle_ang": ["Sn 3.32 0.69 -0.38", "Sn -1.13 -0.63 1.28", "Sn 0.33 -2.33 -0.43", "Sn 0.40 1.47 -0.05", "Sn -2.92 0.79 -0.43"], "nearest_slab_atoms_ang": ["N 0.20 0.69 -2.45", "W -4.20 2.28 -2.37", "W 1.69 -3.77 -2.37", "W 4.67 -0.79 -2.38", "W 1.89 2.36 -2.33", "W 1.70 -0.75 -2.46", "W -4.36 -0.72 -2.47", "W -1.47 -0.95 -2.29", "W 4.76 2.19 -2.46", "W -1.24 -3.83 -2.44", "W -1.26 2.19 -2.47"]}}, "lone_adatom": {"binding_against_the_free_atom_eV": {"PBEsol": 4.97, "r²SCAN+rVV10": 4.95, "RPBE": 3.92}, "in_PBEsol": {"each_atom's_nearest_in_the_slab_ang": ["W 2.82, W 2.82, W 2.88, W 2.88"], "heights_over_the_clean_slab's_highest_atom_but_H_ang": [1.64], "largest_move_of_a_slab_atom_but_H_ang": 0.08, "bader_charge_e": -0.13, "atoms'_Hirshfeld_moments_muB": [0.0], "moment_of_the_cell_muB": 0.0, "work_function_eV": 4.19}}, "free_atom's_unpaired_electrons": {"PBEsol": 2.0, "r²SCAN+rVV10": 2.0, "RPBE": 2.0}, "clean_slab_in_PBEsol": {"work_function_eV": 4.0}, "other_runs": "Those of the lone adatom, the clean slab and the other references are in this pair's record of two atoms, and each smaller cluster's in its own.", "notes_on_the_results": {"doubts": ["The program questioned the state or energy of the free atom in PBEsol (fractionally_occupied_shell).", "The clean slab is magnetic in r²SCAN+rVV10, which may be an artefact, and the energies there include whatever of that magnetism the metal quenches."]}, "run_times": ["relaxations with a learned potential, and not DFT, 5 runs (101 atoms): 1 to 23 s each on one shared H100.", "search for a cluster's structures on the learned potential PET-MAD-S v1.6.0 (101 atoms): 460 s on 8 vCPUs (Intel Xeon).", "search for a cluster's structures on the learned potential PET-OMat-S v1.0.0 (101 atoms): 286 s on 8 vCPUs (Intel Xeon).", "PBEsol points of a first look at a cluster, in the DFT code, 8 runs (101 atoms): 85 to 162 s each on 8 vCPUs (AMD EPYC, AMD EPYC 9755, Intel Xeon).", "PBEsol points of a first look at a cluster (first steps chosen on PET-MAD-S v1.6.0, corrected to them), in the DFT code, 4 runs (101 atoms): 101 to 183 s each on 8 vCPUs (AMD EPYC, Intel Xeon).", "PBEsol points of a first look at a cluster (first steps chosen on PET-OMat-S v1.0.0, corrected to them), in the DFT code, 6 runs (101 atoms): 104 to 151 s each on 8 vCPUs (AMD EPYC, Intel Xeon).", "PBEsol points that relax a cluster, in the DFT code, 2 runs (101 atoms): 219 to 449 s each on 8 vCPUs (AMD EPYC, Intel Xeon).", "PBEsol points that relax a cluster (first steps chosen on PET-MAD-S v1.6.0, corrected to them), in the DFT code, 3 runs (101 atoms): 136 to 789 s each on 8 vCPUs (AMD EPYC 9755, Intel Xeon).", "PBEsol points that relax a cluster, with the search for lower states (first steps chosen on PET-OMat-S v1.0.0, corrected to them), in the DFT code (101 atoms): 450 s on 32 vCPUs (AMD EPYC 9755).", "PBEsol points that relax a cluster, with the search for lower states, in the DFT code, 2 runs (101 atoms): 487 to 1,384 s each on 32 vCPUs (AMD EPYC 9755, Intel Xeon).", "PBEsol points that relax a cluster, with the search for lower states (first steps chosen on PET-MAD-S v1.6.0, corrected to them), in the DFT code (101 atoms): 578 s on 32 vCPUs (AMD EPYC 9755).", "r²SCAN+rVV10 points that relax a cluster, with the search for lower states, in the DFT code (101 atoms): 4,849 s on 32 vCPUs (Intel Xeon).", "RPBE points that relax a cluster, with the search for lower states, in the DFT code (101 atoms): 556 s on 32 vCPUs (Intel Xeon).", "PBEsol single points of a cluster lifted off its slab, with the search for lower states, in the DFT code, 2 runs (5 atoms): 52 to 72 s each on 8 vCPUs (AMD EPYC).", "r²SCAN+rVV10 points that relax a cluster, with the search for lower states (first steps chosen on PET-MAD-S v1.6.0, corrected to them), in the DFT code (101 atoms): 1,904 s on 32 vCPUs (AMD EPYC).", "RPBE points that relax a cluster, with the search for lower states (first steps chosen on PET-MAD-S v1.6.0, corrected to them), in the DFT code (101 atoms): 601 s on 32 vCPUs (Intel Xeon)."]}